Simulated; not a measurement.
{"material": "I4/mmm Ca₄As₂O(001) on P2₁/m ZrSe₃(001)", "family": "junctions of semiconductors and insulators", "design": {"substrate": "ZrSe3", "film": "Ca4As2O", "fit": 1}, "method": "One abrupt interface between two stoichiometric slabs in vacuum, at 0 K, with the film strained to the substrate. Indices are on the axes of each space group's standard setting. Each crystal was relaxed beforehand in r²SCAN+rVV10 in VASP. The learned potential PET-MAD ranked its faces and endings, and with D3 chose the arrangement, and but for magnetic metals and some other magnets set the film's thinning and inner displacements and each slab's far face, which DFT holds as they are. r²SCAN+rVV10 in our DFT code (PAW, 480 eV, dipole correction) relaxed up to 6 Å on each side of the interface, and the same atoms of each slab alone, for up to three pairs of endings. The values are those of the pair with the highest work of separation less the cost of its two cuts, which is the potential's less what the bare slabs gain in DFT. Band edges are those of the unstrained bulk crystals in HSE06, plus any spin–orbit shift from r²SCAN in VASP, lined up by the atoms' potentials in each slab's middle, and followed to the interface along any field there.", "check_against_measurements": {"summary": "The valence offsets were compared with published measurements on 103 pairs, whatever face was measured, and the conduction offsets on 40, many of them derived from measured gaps. They were 0.91 and 0.93 eV off (root mean square). Half of the valence offsets were within 0.38 eV, but 19 missed by over 1 eV, and the worst by 3.9 eV. Sorted afterwards, those with a face that is said to be made neutral by a partly filled plane, or with a warning of a field, did no better than predicting no change, and those with a gap of over 6 eV were about 1.2 eV off. The work and the dipole are unchecked. About a fifth of the library was added after this comparison: most of its magnets, ordered alloys and semimetals, every crystal of over 24 atoms, and those with Pr, Nd or a noble gas.", "properties": {"valence offset": {"bar": "missed, with a mean error in a change of 0.92 eV, against a bar of 0.35 and 1.76 for predicting no change", "least_change_taken_as_resolved": "0.95 eV"}, "conduction offset": {"bar": "missed, with a mean error in a change of 0.70 eV, against a bar of 0.35 and 1.42 for predicting no change", "least_change_taken_as_resolved": "0.95 eV"}}}, "known_limit": "Our DFT code often warns that a k-mesh, which is shifted off Γ, lacks the crystal's symmetry. For 107 bulk crystals with that warning, the HSE06 gaps were within 0.1 eV of VASP's. Its effect on the slabs is untested.", "warnings": ["Nothing tests how far the two crystals would react in time, or whether this interface could be grown. Other faces, endings or oxygen contents can give very different values."], "caution": "Some of these results are doubtful; see the notes after them.", "substrate": {"formula": "ZrSe3", "space_group": "P2_1/m", "lattice_lengths_A": [5.418, 3.761, 9.544], "face": "(001)", "cells_in_the_ending": 1, "outer_planes_before_relaxing": "Se₂, Zr at 1.7 Å, Se at 2.6 Å", "on_the_relaxed_bare_face": "each element's outermost atom lies at a depth of 0.0 Å for Se and 1.6 Å for Zr", "hse06_gap_eV": 0.95, "r2scan_rvv10_gap_without_spin_orbit_coupling_eV": 0.56, "spin_orbit_coupling_included": true, "bare_ionisation_energy_eV": 5.7, "bare_electron_affinity_eV": 4.75}, "film": {"formula": "Ca4As2O", "space_group": "I4/mmm", "lattice_lengths_A": [4.53, 4.53, 15.358], "face": "(001)", "cells_in_the_ending": 1, "outer_planes_before_relaxing": "Ca, As at 0.5 Å, Ca₂O at 2.6 Å", "on_the_relaxed_bare_face": "each element's outermost atom lies at a depth of 0.0 Å for Ca, 0.4 Å for As and 2.5 Å for O", "note": "The lattice lengths are the unstrained crystal's, and the bare levels the strained film's.", "hse06_gap_eV": 1.86, "r2scan_rvv10_gap_without_spin_orbit_coupling_eV": 1.55, "spin_orbit_coupling_included": true, "bare_ionisation_energy_eV": 3.89, "bare_electron_affinity_eV": 2.03}, "fit": "5 cells of Ca₄As₂O(001) on 5 of ZrSe₃(001), with [1-10] along [1-10], in 101.9 Å² and 225 atoms; the film is strained by +3.9% and −4.4% in the plane and +0.4% along its normal", "values": {"valence_offset_eV": 0.47, "conduction_offset_eV": 1.39, "work_of_separation_J_per_m2": 0.66, "shortest_distance_across_A": 2.92, "interface_dipole_eV": -1.33, "alignment": "staggered (type II), with the lower conduction edge in ZrSe₃ and the higher valence edge in Ca₄As₂O"}, "standard_errors": {}, "definitions": {"valence_offset_eV": "The film's valence edge less the substrate's.", "conduction_offset_eV": "The film's conduction edge less the substrate's.", "work_of_separation_J_per_m2": "The energy to part the interface into two relaxed slabs, with the film still strained.", "shortest_distance_across_A": "The shortest distance between an atom of the substrate and one of the film.", "interface_dipole_eV": "How far joining raises the film's levels against the substrate's, from where a common vacuum level puts them."}, "search": ["the learned potential PET-MAD, with D3's dispersion, relaxed 32 placings, and has a work of separation of 0.69 J/m² for this one", "ZrSe₃ ends, before relaxing and in one cell of its face, in Se₂, Zr at 1.7 Å, Se at 2.6 Å", "Ca₄As₂O ends, before relaxing and in one cell of its face, in Ca, As at 0.5 Å, Ca₂O at 2.6 Å"], "other_endings": [], "bonding": "shortest distance across 2.92 Å (Ca–Se, the film's atom first); contacts within 1.17 times their covalent radii and 0.7 Å of both atoms' shortest: Ca–Se 8.8 per nm² at 2.92–3.25 Å", "structure": {"cell_A": [[3.761, 5.418, 0.0], [-11.283, 10.835, 0.0], [0.0, 0.0, 64.0]], "symbols": "Se Se Zr Se Se Zr Se Se Se Se Zr Se Se Zr Se Se Se Se Zr Se Se Zr Se Se Se Se Zr Se Se Zr Se Se Se Se Zr Se Se Zr Se Se Se Se Zr Se Se Zr Se Se Se Se Zr Se Se Zr Se Se Se Se Zr Se Se Zr Se Se Se Se Zr Se Se Zr Se Se Se Se Zr Se Se Zr Se Se Se Se Zr Se Se Zr Se Se Se Se Zr Se Se Zr Se Se Se Se Zr Se Se Zr Se Se Se Se Zr Se Se Zr Se Se Se Se Zr Se Se Zr Se Se Ca As Ca Ca O As Ca Ca As Ca Ca O As Ca Ca As Ca Ca O As Ca Ca As Ca Ca O As Ca Ca As Ca Ca O As Ca Ca As Ca Ca O As Ca Ca As Ca Ca O As Ca Ca As Ca Ca O As Ca Ca As Ca Ca O As Ca Ca As Ca Ca O As Ca Ca As Ca Ca O As Ca Ca As Ca Ca O As Ca Ca As Ca Ca O As Ca Ca As Ca Ca O As Ca Ca As Ca Ca O As Ca", "substrate_atoms": 120, "positions_from_the_learned_potential_A": [[-10.34, 10.65, 7.65], [-6.59, 12.99, 7.67], [-4.7, 11.81, 9.29], [-8.46, 9.11, 10.28], [-6.58, 11.81, 11.28], [-6.58, 14.52, 12.26], [-4.7, 13.33, 13.87], [-8.46, 10.26, 13.92], [-6.58, 11.89, 17.1], [-6.58, 14.25, 17.16], [-4.7, 13.05, 18.77], [-8.46, 10.34, 19.74], [-6.58, 13.04, 20.75], [-10.34, 10.34, 21.73], [-8.46, 9.14, 23.33], [-4.7, 11.5, 23.39], [-6.58, 13.13, 26.57], [-10.34, 10.06, 26.62], [-8.46, 8.86, 28.23], [-4.72, 11.59, 29.2], [-6.55, 14.3, 30.19], [-6.59, 11.63, 31.21], [-8.4, 10.29, 32.79], [-4.68, 12.8, 32.88], [-2.82, 10.65, 7.65], [-2.83, 7.57, 7.67], [-0.94, 6.4, 9.29], [-0.94, 9.11, 10.28], [-2.82, 6.4, 11.28], [-2.82, 9.11, 12.26], [-0.94, 7.91, 13.87], [-4.7, 4.84, 13.92], [-2.82, 6.47, 17.1], [-2.82, 8.83, 17.16], [-0.94, 7.63, 18.77], [-4.7, 4.92, 19.74], [-2.82, 7.63, 20.75], [-2.82, 10.34, 21.73], [-0.94, 9.14, 23.33], [-0.94, 6.08, 23.39], [-2.82, 7.71, 26.57], [-2.82, 10.06, 26.62], [-0.94, 8.86, 28.23], [-0.92, 6.14, 29.26], [-2.83, 8.84, 30.2], [-2.82, 6.1, 31.22], [-4.74, 4.9, 32.79], [-1.0, 7.39, 32.77], [-6.58, 10.65, 7.65], [-6.59, 7.57, 7.67], [-4.7, 6.4, 9.29], [-4.7, 9.11, 10.28], [-6.58, 6.4, 11.28], [-6.58, 9.11, 12.26], [-4.7, 7.91, 13.87], [-4.7, 10.26, 13.92], [-6.58, 6.47, 17.1], [-6.58, 8.83, 17.16], [-4.7, 7.63, 18.77], [-4.7, 10.34, 19.74], [-6.58, 7.63, 20.75], [-6.58, 10.34, 21.73], [-4.7, 9.14, 23.33], [-4.7, 6.08, 23.39], [-6.58, 7.71, 26.57], [-6.58, 10.06, 26.62], [-4.7, 8.86, 28.23], [-4.68, 6.15, 29.22], [-6.57, 8.87, 30.2], [-2.83, 11.58, 31.16], [-4.69, 10.35, 32.71], [-4.73, 7.34, 32.85], [0.94, 5.23, 7.65], [0.93, 2.16, 7.67], [-8.47, 11.81, 9.29], [-8.46, 14.52, 10.28], [-10.34, 11.81, 11.28], [0.94, 3.69, 12.26], [-8.46, 13.33, 13.87], [2.82, 4.84, 13.92], [-10.34, 11.89, 17.1], [0.94, 3.41, 17.16], [-8.46, 13.05, 18.77], [2.82, 4.92, 19.74], [0.94, 2.21, 20.75], [0.94, 4.92, 21.73], [-8.46, 14.56, 23.33], [-8.46, 11.5, 23.39], [0.94, 2.29, 26.57], [0.94, 4.64, 26.62], [-8.46, 14.28, 28.23], [-8.48, 11.59, 29.25], [0.94, 3.44, 30.19], [-10.33, 11.6, 31.29], [2.84, 4.71, 32.76], [-8.44, 13.02, 32.78], [-2.82, 5.23, 7.65], [0.93, 7.57, 7.67], [-0.94, 0.98, 9.29], [-0.94, 3.69, 10.28], [0.94, 6.4, 11.28], [-2.82, 3.69, 12.26], [-0.94, 2.49, 13.87], [-0.94, 4.84, 13.92], [0.94, 6.47, 17.1], [-2.82, 3.41, 17.16], [-0.94, 2.21, 18.77], [-0.94, 4.92, 19.74], [0.94, 7.63, 20.75], [-2.82, 4.92, 21.73], [-0.94, 3.72, 23.33], [2.82, 6.08, 23.39], [0.94, 7.71, 26.57], [-2.82, 4.64, 26.62], [-0.94, 3.45, 28.23], [2.83, 6.15, 29.28], [-2.84, 3.42, 30.2], [0.96, 6.12, 31.29], [-0.95, 4.73, 32.8], [-0.95, 2.09, 32.84], [3.06, 5.44, 56.35], [1.17, 2.72, 55.94], [-1.08, 2.18, 53.81], [-9.73, 11.39, 53.84], [3.06, 5.43, 53.88], [1.18, 2.73, 51.72], [3.06, 5.44, 51.19], [1.18, 2.73, 48.77], [3.06, 5.43, 48.24], [-9.73, 11.39, 46.12], [-1.08, 2.18, 46.12], [1.18, 2.73, 46.12], [3.06, 5.43, 44.01], [1.18, 2.73, 43.47], [3.06, 5.43, 41.05], [1.18, 2.73, 40.52], [-1.08, 2.18, 38.43], [-9.72, 11.39, 38.45], [3.06, 5.42, 38.64], [1.14, 2.71, 36.32], [3.11, 5.64, 35.52], [-1.46, 4.36, 56.35], [0.42, 7.05, 55.94], [-1.83, 6.52, 53.81], [0.8, 4.89, 53.84], [-1.46, 4.35, 53.88], [0.43, 7.06, 51.72], [-1.46, 4.35, 51.19], [0.43, 7.06, 48.77], [-1.46, 4.35, 48.24], [0.8, 4.89, 46.12], [-1.83, 6.52, 46.12], [0.43, 7.06, 46.12], [-1.45, 4.35, 44.01], [0.43, 7.06, 43.47], [-1.46, 4.35, 41.05], [0.43, 7.06, 40.52], [-1.81, 6.54, 38.35], [0.81, 4.89, 38.42], [-1.45, 4.36, 38.57], [0.45, 7.1, 36.34], [-1.48, 4.26, 35.67], [-6.72, 7.61, 56.35], [-4.84, 10.3, 55.94], [-7.09, 9.77, 53.81], [-4.46, 8.14, 53.84], [-6.72, 7.6, 53.88], [-4.84, 10.31, 51.72], [-6.72, 7.6, 51.19], [-4.84, 10.31, 48.77], [-6.72, 7.6, 48.24], [-4.46, 8.14, 46.12], [-7.1, 9.77, 46.12], [-4.84, 10.31, 46.12], [-6.72, 7.6, 44.01], [-4.84, 10.31, 43.47], [-6.72, 7.6, 41.05], [-4.84, 10.31, 40.52], [-7.09, 9.76, 38.36], [-4.46, 8.12, 38.43], [-6.72, 7.59, 38.66], [-4.87, 10.26, 36.28], [-6.62, 7.71, 35.4], [-2.21, 8.69, 56.35], [-4.09, 5.97, 55.94], [-2.58, 10.85, 53.81], [-3.71, 3.81, 53.84], [-2.21, 8.68, 53.88], [-4.09, 5.98, 51.72], [-2.21, 8.69, 51.19], [-4.09, 5.98, 48.77], [-2.21, 8.68, 48.24], [-3.71, 3.81, 46.12], [-2.58, 10.85, 46.12], [-4.09, 5.98, 46.12], [-2.21, 8.69, 44.01], [-4.09, 5.98, 43.47], [-2.21, 8.69, 41.05], [-4.09, 5.98, 40.52], [-2.61, 10.84, 38.32], [-3.72, 3.83, 38.46], [-2.21, 8.69, 38.68], [-4.1, 5.95, 36.34], [-2.02, 8.72, 35.37], [-7.47, 11.94, 56.35], [-9.36, 9.22, 55.94], [-7.85, 14.1, 53.81], [-5.22, 12.48, 53.84], [-7.47, 11.94, 53.88], [-9.35, 9.23, 51.72], [-7.47, 11.94, 51.19], [-9.35, 9.23, 48.77], [-7.47, 11.94, 48.24], [-5.22, 12.48, 46.12], [-7.85, 14.1, 46.12], [-9.35, 9.23, 46.12], [-7.47, 11.94, 44.01], [-9.35, 9.23, 43.47], [-7.47, 11.94, 41.05], [-9.35, 9.23, 40.52], [-7.85, 14.09, 38.31], [-5.22, 12.48, 38.39], [-7.47, 11.94, 38.66], [-9.33, 9.24, 36.3], [-7.65, 11.84, 35.39]], "relaxed_positions_A": [[-10.34, 10.65, 7.65], [-6.59, 12.99, 7.67], [-4.7, 11.81, 9.29], [-8.46, 9.11, 10.28], [-6.58, 11.81, 11.28], [-6.58, 14.52, 12.26], [-4.7, 13.33, 13.87], [-8.46, 10.26, 13.92], [-6.58, 11.89, 17.1], [-6.58, 14.25, 17.16], [-4.7, 13.05, 18.77], [-8.46, 10.34, 19.74], [-6.58, 13.04, 20.75], [-10.34, 10.34, 21.73], [-8.46, 9.14, 23.33], [-4.7, 11.5, 23.39], [-6.58, 13.13, 26.57], [-10.34, 10.06, 26.62], [-8.46, 8.86, 28.23], [-4.72, 11.59, 29.19], [-6.56, 14.29, 30.2], [-6.59, 11.62, 31.2], [-8.41, 10.26, 32.78], [-4.69, 12.87, 32.85], [-2.82, 10.65, 7.65], [-2.83, 7.57, 7.67], [-0.94, 6.4, 9.29], [-0.94, 9.11, 10.28], [-2.82, 6.4, 11.28], [-2.82, 9.11, 12.26], [-0.94, 7.91, 13.87], [-4.7, 4.84, 13.92], [-2.82, 6.47, 17.1], [-2.82, 8.83, 17.16], [-0.94, 7.63, 18.77], [-4.7, 4.92, 19.74], [-2.82, 7.63, 20.75], [-2.82, 10.34, 21.73], [-0.94, 9.14, 23.33], [-0.94, 6.08, 23.39], [-2.82, 7.71, 26.57], [-2.82, 10.06, 26.62], [-0.94, 8.86, 28.23], [-0.93, 6.14, 29.24], [-2.83, 8.85, 30.21], [-2.83, 6.12, 31.2], [-4.75, 4.92, 32.8], [-0.98, 7.36, 32.77], [-6.58, 10.65, 7.65], [-6.59, 7.57, 7.67], [-4.7, 6.4, 9.29], [-4.7, 9.11, 10.28], [-6.58, 6.4, 11.28], [-6.58, 9.11, 12.26], [-4.7, 7.91, 13.87], [-4.7, 10.26, 13.92], [-6.58, 6.47, 17.1], [-6.58, 8.83, 17.16], [-4.7, 7.63, 18.77], [-4.7, 10.34, 19.74], [-6.58, 7.63, 20.75], [-6.58, 10.34, 21.73], [-4.7, 9.14, 23.33], [-4.7, 6.08, 23.39], [-6.58, 7.71, 26.57], [-6.58, 10.06, 26.62], [-4.7, 8.86, 28.23], [-4.7, 6.15, 29.21], [-6.58, 8.88, 30.2], [-2.85, 11.6, 31.17], [-4.7, 10.36, 32.71], [-4.73, 7.37, 32.84], [0.94, 5.23, 7.65], [0.93, 2.16, 7.67], [-8.47, 11.81, 9.29], [-8.46, 14.52, 10.28], [-10.34, 11.81, 11.28], [0.94, 3.69, 12.26], [-8.46, 13.33, 13.87], [2.82, 4.84, 13.92], [-10.34, 11.89, 17.1], [0.94, 3.41, 17.16], [-8.46, 13.05, 18.77], [2.82, 4.92, 19.74], [0.94, 2.21, 20.75], [0.94, 4.92, 21.73], [-8.46, 14.56, 23.33], [-8.46, 11.5, 23.39], [0.94, 2.29, 26.57], [0.94, 4.64, 26.62], [-8.46, 14.28, 28.23], [-8.48, 11.58, 29.23], [0.93, 3.44, 30.2], [-10.33, 11.58, 31.27], [2.83, 4.7, 32.75], [-8.44, 12.99, 32.77], [-2.82, 5.23, 7.65], [0.93, 7.57, 7.67], [-0.94, 0.98, 9.29], [-0.94, 3.69, 10.28], [0.94, 6.4, 11.28], [-2.82, 3.69, 12.26], [-0.94, 2.49, 13.87], [-0.94, 4.84, 13.92], [0.94, 6.47, 17.1], [-2.82, 3.41, 17.16], [-0.94, 2.21, 18.77], [-0.94, 4.92, 19.74], [0.94, 7.63, 20.75], [-2.82, 4.92, 21.73], [-0.94, 3.72, 23.33], [2.82, 6.08, 23.39], [0.94, 7.71, 26.57], [-2.82, 4.64, 26.62], [-0.94, 3.45, 28.23], [2.83, 6.15, 29.25], [-2.83, 3.43, 30.21], [0.96, 6.12, 31.26], [-0.96, 4.79, 32.82], [-0.95, 2.06, 32.81], [3.07, 5.45, 56.29], [1.18, 2.73, 55.88], [-1.07, 2.19, 53.75], [-9.72, 11.4, 53.77], [3.07, 5.44, 53.82], [1.19, 2.73, 51.66], [3.07, 5.44, 51.13], [1.19, 2.73, 48.71], [3.07, 5.44, 48.17], [-9.72, 11.4, 46.06], [-1.07, 2.19, 46.06], [1.19, 2.73, 46.06], [3.07, 5.44, 43.95], [1.19, 2.73, 43.41], [3.07, 5.44, 40.99], [1.19, 2.73, 40.46], [-1.06, 2.18, 38.39], [-9.71, 11.39, 38.4], [3.07, 5.43, 38.56], [1.16, 2.7, 36.31], [3.12, 5.66, 35.49], [-1.45, 4.36, 56.29], [0.43, 7.06, 55.88], [-1.82, 6.52, 53.75], [0.81, 4.9, 53.77], [-1.45, 4.36, 53.82], [0.44, 7.07, 51.66], [-1.45, 4.36, 51.13], [0.44, 7.07, 48.71], [-1.45, 4.36, 48.17], [0.81, 4.9, 46.06], [-1.82, 6.52, 46.06], [0.44, 7.07, 46.06], [-1.44, 4.36, 43.95], [0.44, 7.07, 43.41], [-1.45, 4.36, 40.99], [0.44, 7.07, 40.46], [-1.82, 6.55, 38.33], [0.83, 4.9, 38.36], [-1.44, 4.36, 38.41], [0.45, 7.1, 36.32], [-1.46, 4.29, 35.72], [-6.71, 7.61, 56.29], [-4.83, 10.31, 55.88], [-7.08, 9.77, 53.75], [-4.45, 8.15, 53.77], [-6.71, 7.61, 53.82], [-4.83, 10.32, 51.66], [-6.71, 7.61, 51.13], [-4.83, 10.32, 48.71], [-6.71, 7.61, 48.17], [-4.45, 8.15, 46.06], [-7.09, 9.77, 46.06], [-4.83, 10.32, 46.06], [-6.71, 7.61, 43.95], [-4.83, 10.32, 43.41], [-6.71, 7.61, 40.99], [-4.83, 10.32, 40.46], [-7.09, 9.77, 38.32], [-4.45, 8.14, 38.37], [-6.71, 7.6, 38.56], [-4.83, 10.28, 36.26], [-6.67, 7.64, 35.42], [-2.2, 8.7, 56.29], [-4.08, 5.98, 55.88], [-2.57, 10.86, 53.75], [-3.7, 3.81, 53.77], [-2.2, 8.69, 53.82], [-4.08, 5.98, 51.66], [-2.2, 8.69, 51.13], [-4.08, 5.98, 48.71], [-2.2, 8.69, 48.17], [-3.7, 3.82, 46.06], [-2.57, 10.86, 46.06], [-4.08, 5.98, 46.06], [-2.2, 8.69, 43.95], [-4.08, 5.98, 43.41], [-2.2, 8.69, 40.99], [-4.08, 5.98, 40.46], [-2.59, 10.85, 38.3], [-3.72, 3.82, 38.4], [-2.2, 8.7, 38.6], [-4.08, 5.97, 36.3], [-2.07, 8.7, 35.37], [-7.46, 11.95, 56.29], [-9.35, 9.23, 55.88], [-7.84, 14.11, 53.75], [-5.21, 12.48, 53.77], [-7.46, 11.94, 53.82], [-9.34, 9.23, 51.66], [-7.46, 11.94, 51.13], [-9.34, 9.23, 48.71], [-7.46, 11.94, 48.17], [-5.21, 12.48, 46.06], [-7.84, 14.11, 46.06], [-9.34, 9.23, 46.06], [-7.46, 11.94, 43.95], [-9.34, 9.23, 43.41], [-7.46, 11.94, 40.99], [-9.34, 9.23, 40.46], [-7.84, 14.1, 38.27], [-5.21, 12.48, 38.35], [-7.46, 11.94, 38.59], [-9.33, 9.26, 36.29], [-7.61, 11.82, 35.38]], "largest_force_eV_per_A": 0.066}, "notes_on_the_results": {"warnings": ["The slab of Ca₄As₂O carries a field, by which its levels are put 0.23 eV higher at the interface than in its middle. The values are less sure for that.", "The joined cell has next to no gap in r²SCAN, so the offsets depend on how the states there are filled."]}, "run_times": ["structure search with the learned potential PET-MAD and D3 (225 atoms): 299 s on 16 vCPUs (AMD EPYC).", "r²SCAN+rVV10 potentials and edges of a bulk crystal in our DFT code, 2 runs (7 to 8 atoms): 5 to 10 s each on 16 vCPUs (AMD EPYC).", "HSE06 band edges of a bulk crystal in our DFT code, 2 runs (7 to 8 atoms): 9 s each on 16 vCPUs (AMD EPYC).", "r²SCAN+rVV10 relaxation of a slab in our DFT code (225 atoms): 2,301 s on 60 vCPUs (Intel Xeon).", "r²SCAN+rVV10 single point of a slab in our DFT code (225 atoms): 937 s on 60 vCPUs (Intel Xeon).", "r²SCAN+rVV10 relaxation of a slab in our DFT code, 2 runs (105 to 120 atoms): 205 to 808 s each on 16 vCPUs (Intel Xeon).", "r²SCAN+rVV10 single point of a slab in our DFT code, 2 runs (105 to 120 atoms): 259 to 280 s each on 16 vCPUs (Intel Xeon)."]}